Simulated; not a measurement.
{"title": "Electromigration barriers: the divacancy in CoSi2", "crystal": {"formula": "CoSi2", "structure": "fluorite", "space group": "Fm-3m (225)", "r²SCAN conventional cell's edges in Å, and its angles": [5.316, 5.316, 5.316, 90.0, 90.0, 90.0]}, "method": "Plane-wave PAW DFT in our DFT code, in a periodic cell of 96 sites, at the perfect crystal's lattice at 0 K, with no spin–orbit coupling or zero-point energy. The learned potential PET-MAD proposed the starting structures, and gives none of the values. Structures and vibrations are r²SCAN's, with collinear spin in a defect's cell, started on its Co, with 0.25 eV of Gaussian smearing and k-points about 0.21 Å⁻¹ apart. Energies are single points on an interpolated mesh that is three times as fine, extrapolated from 0.15 eV of smearing to none, each with a search for lower electronic and magnetic states at 0.42 Å⁻¹. PBEsol and RPBE take those structures, scaled to their own volumes of the crystal. The smooth cutoff's middle is 510 eV in r²SCAN and 390 eV in the others. Each energy is corrected to zero pressure, by r²SCAN's stress and bulk modulus. The vibrations of form 2 were run separately.", "lab_check": "This method missed its lab check. The main method differed from the measured values of 12 energies of vacancies' formation and migration by 12% on average; 5 elements' activation energies of self-diffusion by 3% on average; 5 elements' diffusion coefficients at high temperatures by a factor of 6.9 on average (all too low); 7 tracers' activation energies in compounds by 27% on average (5 too high); and 4 tracers' diffusion coefficients in compounds by a factor of 110 on average (all too low). Those are in Al, Co, Cu, Mo, MoSi2, Ni2Si, Ni3Al, NiAl, TiAl and W, and we found no firm value for Ru, Rh or Ir. Only the compounds' tracers were outside our limits. Compounds were taken as exactly stoichiometric, though a slight excess of one element can move their energies by more than these misses.", "our_tests": "In r²SCAN, in five or six crystals of high symmetry, cells of over twice the size moved 24 single defects' formation energies by 2% on average (0.13 eV at most), and 10 vacancies' barriers by 2% (0.08 eV). One of those cells' 9 searches for an interstitial missed its lowest form, by 0.2 eV. Denser k-points moved such energies by under 1% on average, and prefactors by up to threefold. A second search, on another potential, repeated 20 of 20 defects' barriers, and VASP's single points differed on 13 by under 1% on average (0.04 eV at most). A search can still miss a lower form or route. ", "about": "As this defect travels it carries 1 Co atom the other way and 1 Si atom the other way. A migration barrier is the highest saddle of the lowest route found on which the defect advances without end, over the lowest form that has the same atoms, which needn't lie on that route. How much it carries depends on its number too, so the activation energy adds its formation energy, with atoms taken from or given to the bulk. That is an effective energy at 300 °C, with the chemical potentials that the bulk's single defects set at the exact composition. Rates are from classical harmonic transition-state theory, with the forms in equilibrium with each other, and are poor for barriers under about 0.15 eV. All methods use r²SCAN's vibrations of all the free atoms, in which any mode under 1.0 THz counts as that, but for a saddle's unstable one. Diffusion is that of a walk on the listed hops. A hop with no prefactor of its own takes that of r²SCAN's limiting one, and a form with no vibrations of its own takes the entropy of r²SCAN's lowest. The walk's count of parallel paths can be threefold off. The temperatures stand for a working chip, an accelerated test and the hottest step in making its wiring, at zero pressure. The current's force isn't calculated here. Lengths are in Å, volumes in Å³, charges in e and moments in μB. Bader charges are rough, and are left out where the program found their basins unstable.", "search": {"about": "The potential tried hops of near atoms of either element into an empty site, and of two in a chain where one alone fell back. The defect had to stay within about 5 Å across, with at most three further misplaced atoms or empty sites. It sought no saddle over 7 eV. r²SCAN screened the likely hops by single points, and refined the lowest routes by climbing-image elastic bands.", "on the potential": {"forms": 20, "elastic bands": 58}, "in r²SCAN": {"single points": 7, "relaxations": 3, "elastic bands": 2}}, "effective formation energy of its lowest form, eV": {"r²SCAN": 3.04, "PBEsol": 3.05, "RPBE": 2.66, "spread": "0.39 eV, or 13% of their mean size"}, "binding energy of form 1 against its parts far apart (Si vacancy and Co vacancy), in eV, positive if bound": {"r²SCAN": 0.18, "PBEsol": 0.18, "RPBE": 0.13}, "supercell": [[0.0, 10.6311, 0.0], [0.0, 0.0, 10.6311], [10.6311, 0.0, 0.0]], "perfect crystal, in r²SCAN": {"Si": {"mean Bader charge": 0.58, "mean Bader volume": 12.1}, "Co": {"mean Bader charge": -1.16, "mean Bader volume": 13.4}}, "forms, with energies over each method's lowest": [{"form": 1, "energy, eV": {"r²SCAN": 0.0, "PBEsol": 0.0, "RPBE": 0.0}, "in r²SCAN": {"parts": [{"part": "Si vacancy", "neighbours": {"Co": "3 at 2.15", "Si": "3 at 2.67, 3 at 2.71"}, "neighbours in the perfect cell": {"Co": "4 at 2.30", "Si": "6 at 2.66"}, "neighbours' mean Bader charges": {"Co": -0.84, "Si": 0.48}}, {"part": "Co vacancy", "neighbours": {"Si": "4 at 2.28, 3 at 2.32"}, "neighbours in the perfect cell": {"Si": "8 at 2.30"}, "neighbours' mean Bader charges": {"Si": 0.41}}], "the parts' distances from each other": [2.3], "structure": {"elements, in order": "Si63Co31", "positions": [[9.3022, 3.9867, 3.9867], [9.2922, 3.9767, 1.3433], [1.3258, 6.6414, 3.9693], [9.2922, 1.3433, 3.9767], [1.3258, 3.9694, 6.6414], [1.3357, 1.3342, 1.3342], [4.044, 3.9362, 3.9362], [4.0182, 3.9803, 1.3273], [6.6329, 6.6607, 3.9782], [6.6497, 6.6512, 1.3341], [9.2517, 9.3596, 3.9361], [9.2957, 9.3338, 1.3273], [1.3451, 1.3174, 3.9782], [4.0181, 1.3274, 3.9803], [6.6329, 3.9782, 6.6607], [6.6588, 3.9767, 3.9767], [9.2848, 6.6414, 6.6414], [9.3061, 6.6555, 3.9905], [1.3278, 9.3126, 6.6434], [6.6497, 1.3342, 6.6512], [9.2517, 3.9362, 9.3595], [9.3061, 3.9906, 6.6554], [1.3278, 6.6434, 9.3125], [9.2958, 1.3273, 9.3337], [1.3451, 3.9782, 1.3174], [1.3325, 6.6481, 1.3258], [3.9798, 9.2953, 4.0098], [3.9944, 9.31, 1.3027], [6.6417, 1.3262, 4.035], [1.3399, 3.9906, 3.9906], [3.997, 6.6434, 6.6433], [3.9928, 6.6472, 3.9808], [6.6495, 9.2934, 6.6401], [6.6428, 9.3338, 3.9802], [9.2937, 1.3174, 6.6606], [1.3326, 1.3258, 6.6481], [3.9798, 4.0098, 9.2954], [3.9928, 3.9808, 6.6471], [6.6495, 6.6401, 9.2933], [6.6413, 6.6481, 6.6481], [9.3253, 9.2954, 9.2953], [9.2963, 9.3084, 6.6471], [1.3246, 1.334, 9.2934], [3.9944, 1.3027, 9.3099], [6.6418, 4.035, 1.3262], [6.6429, 3.9803, 9.3337], [9.2937, 6.6607, 1.3173], [9.2964, 6.6471, 9.3084], [1.3246, 9.2934, 1.334], [1.3316, 9.3084, 3.9808], [3.9778, 1.334, 6.6402], [1.3217, 6.6373, 6.6372], [3.9973, 9.3129, 9.3129], [3.9692, 9.2848, 6.6323], [6.6514, 1.3358, 9.2908], [1.3316, 3.9808, 9.3084], [3.9778, 6.6401, 1.334], [3.9692, 6.6324, 9.2848], [6.6514, 9.2907, 1.3358], [6.6183, 9.3099, 9.3099], [9.3505, 1.3263, 1.3263], [1.3168, 9.2848, 9.2848], [3.9754, 1.3358, 1.3359], [7.8888, 2.5733, 0.0933], [7.8887, 0.0933, 2.5732], [0.0266, -0.0051, -0.0052], [2.6949, 2.6335, -0.0085], [5.3103, 5.3422, -0.0052], [7.9491, 8.0104, -0.0086], [2.6949, -0.0085, 2.6336], [5.4089, 2.5733, 2.5733], [7.9787, 5.3345, 2.6632], [5.3103, -0.0051, 5.3422], [7.9787, 2.6632, 5.3345], [7.9491, -0.0085, 8.0104], [-0.0147, 5.3009, 0.0062], [2.6831, 7.9987, -0.0031], [0.0189, 2.6632, 2.6632], [2.681, 5.2944, 2.652], [5.307, 8.0104, 2.6334], [-0.0147, 0.0062, 5.3008], [2.681, 2.652, 5.2944], [5.3217, 5.3009, 5.3009], [7.9675, 7.9966, 5.2943], [2.6831, -0.0032, 7.9987], [5.307, 2.6335, 8.0105], [7.9675, 5.2944, 7.9965], [-0.0212, 7.9966, 2.6519], [-0.0033, 5.3124, 5.3123], [2.6481, 7.9637, 5.3111], [-0.0212, 2.652, 7.9966], [2.6481, 5.3111, 7.9637], [5.3123, 7.9987, 7.9986], [-0.0045, 7.9637, 7.9637]]}}}, {"form": 2, "energy, eV": {"r²SCAN": 0.08, "PBEsol": 0.09, "RPBE": 0.04}, "in r²SCAN": {"parts": ["Si vacancy", "Co vacancy"], "the parts' distances from each other": [4.41], "its vibrations' entropy over form 1's, with thermal expansion, in k": -0.1, "its share of these defects at 300 °C": 0.34}}, {"form": 3, "energy, eV": {"r²SCAN": 0.67, "PBEsol": 0.53, "RPBE": 0.61}, "in r²SCAN": {"parts": ["Co vacancy", "Co vacancy", {"part": "Co on Si's site", "moment": 1.2}], "the parts' distances from each other, from an antisite's lattice site": [3.76, 2.3, 2.3]}}], "hops, with energies likewise": [{"hop": 1, "from form": 1, "to form": 1, "moves": ["Si goes 2.68 Å along about ⟨100⟩, from Si's site to Si's site"], "saddle, eV": {"r²SCAN": 0.7, "PBEsol": 0.61, "RPBE": 0.54}}, {"hop": 2, "from form": 1, "to form": 3, "moves": ["Co goes 2.1 Å along about ⟨11-1⟩, from Co's site to Si's site"], "saddle, eV": {"r²SCAN": 0.97, "PBEsol": 0.96, "RPBE": 0.95}, "r²SCAN Vineyard prefactor from form 1, THz": 13.0}], "directions": {"in any direction": {"the hops in one period of r²SCAN's route, each in some orientation and sense": [2, 2, 1, 1], "limiting hop": {"r²SCAN": 2, "PBEsol": 2, "RPBE": 2}, "migration barrier, eV": {"r²SCAN": 0.97, "PBEsol": 0.96, "RPBE": 0.95, "spread": "0.02 eV, or 2% of their mean size"}, "activation energy, with its formation, eV": {"r²SCAN": 4.01, "PBEsol": 4.01, "RPBE": 3.61, "spread": "0.40 eV, or 10% of their mean size"}, "r²SCAN migration volume": -1.1, "r²SCAN barrier in the fixed cell, with the structures' own k-points and smearing, eV": {"our DFT code": 1.0, "VASP's single points on our DFT code's structures": 1.04}, "rates": {"r²SCAN unstable mode, i THz": 5.3, "r²SCAN Vineyard prefactor from form 1, in the fixed cell, THz": 13.0, "prefactor with thermal expansion, as used, THz": 8.3, "log10 of the passages over one such saddle each way, per second, over the number of defects in the lowest form": {"100 °C": {"r²SCAN": -0.2, "PBEsol": -0.1, "RPBE": 0.1, "spread": 0.3}, "300 °C": {"r²SCAN": 4.4, "PBEsol": 4.5, "RPBE": 4.6, "spread": 0.2}, "400 °C": {"r²SCAN": 5.7, "PBEsol": 5.7, "RPBE": 5.8, "spread": 0.1}}}, "log10 of the defect's own diffusion coefficient at 300 °C, in cm²/s": {"r²SCAN": -11.2, "PBEsol": -11.2, "RPBE": -11.2}, "limiting saddle, in r²SCAN": {"moving atoms": [{"element": "Co", "off the straight line": 0.09, "neighbours": {"Si": "1 at 2.29, 2 at 2.32", "Co": "2 at 2.58"}, "Bader charge": -0.1, "Bader volume": 14.4, "moment": 1.41}], "structure": {"elements, in order": "Si63Co31", "positions": [[9.3065, 3.991, 3.9932], [9.2876, 3.9721, 1.3476], [1.3237, 6.6393, 3.9833], [9.2972, 1.3251, 3.9855], [1.3098, 3.9626, 6.659], [1.361, 1.3352, 1.3353], [4.0263, 3.9473, 3.9493], [3.9886, 3.9959, 1.3358], [6.6418, 6.6575, 3.9726], [6.6507, 6.6766, 1.3353], [9.2628, 9.3418, 3.9493], [9.3115, 9.3041, 1.3358], [1.342, 1.3263, 3.9726], [4.011, 1.3489, 3.9763], [6.6266, 3.9777, 6.6436], [6.6406, 3.9817, 3.9855], [9.2781, 6.6253, 6.6591], [9.303, 6.6437, 3.9848], [1.3327, 9.3094, 6.6436], [6.6469, 1.3314, 6.6312], [9.3191, 4.0035, 9.3073], [9.3028, 3.9873, 6.6419], [1.324, 6.6395, 9.3159], [9.2785, 1.3045, 9.3573], [1.3576, 3.9869, 1.3275], [1.3284, 6.644, 1.3248], [3.985, 9.3005, 3.9996], [4.0028, 9.3184, 1.2947], [6.6534, 1.3379, 3.9866], [1.3282, 3.9874, 3.9848], [3.9938, 6.6482, 6.6436], [4.0019, 6.6557, 3.9749], [6.6545, 9.3066, 6.6334], [6.6645, 9.3266, 3.9762], [9.2932, 1.311, 6.6436], [1.32, 1.3295, 6.6603], [3.9808, 4.0098, 9.2918], [3.9987, 3.9751, 6.6556], [6.6395, 6.6557, 9.2893], [6.6451, 6.6355, 6.6603], [9.3253, 9.2964, 9.2918], [9.2906, 9.3142, 6.6556], [1.3402, 1.3239, 9.2893], [3.9793, 1.302, 9.3103], [6.6137, 4.0537, 1.3431], [6.62, 3.9629, 9.3574], [9.3024, 6.6732, 1.3275], [9.2986, 6.6615, 9.3054], [1.3288, 9.2999, 1.3325], [1.3401, 9.3174, 3.9749], [3.9911, 1.3389, 6.6334], [1.3277, 6.6432, 6.6339], [3.989, 9.3045, 9.3034], [3.9818, 9.2973, 6.6194], [6.603, 1.2875, 9.3441], [1.346, 3.983, 9.3054], [3.9843, 6.6444, 1.3326], [3.9772, 6.6313, 9.2868], [6.6392, 9.3413, 1.2977], [6.6175, 9.2948, 9.3103], [9.3692, 1.2982, 1.3431], [1.3158, 9.2928, 9.2868], [4.0257, 1.3237, 1.2977], [7.1788, 1.8633, 0.8504], [7.9136, 0.0725, 2.5622], [0.0154, 0.0133, -0.001], [2.6937, 2.6412, -0.0092], [5.3288, 5.331, -0.001], [7.9568, 8.0093, -0.0092], [2.7052, 0.0042, 2.6271], [5.388, 2.5981, 2.5623], [7.9772, 5.3078, 2.6325], [5.3232, 0.0076, 5.311], [7.9754, 2.6598, 5.3199], [7.939, 0.0271, 8.0321], [-0.0313, 5.2843, 0.0119], [2.6783, 7.9938, -0.0048], [-0.0077, 2.6616, 2.6325], [2.6752, 5.3088, 2.6587], [5.3197, 8.0207, 2.6271], [-0.0072, 0.0038, 5.3058], [2.6623, 2.6575, 5.3132], [5.3193, 5.3084, 5.3059], [7.9731, 7.9778, 5.3133], [2.6894, -0.0004, 7.9883], [5.3426, 2.6235, 8.0321], [7.9536, 5.2569, 8.0328], [-0.0068, 7.9908, 2.6587], [-0.0071, 5.3084, 5.3226], [2.6564, 7.972, 5.3062], [-0.0586, 2.6381, 8.0327], [2.6501, 5.3098, 7.9645], [5.3151, 8.005, 7.9883], [-0.0058, 7.9656, 7.9645]]}}}}, "for reference, copper's vacancy, calculated alike": {"migration barrier, eV": {"r²SCAN": 0.81, "PBEsol": 0.82, "RPBE": 0.69}, "activation energy, with its formation, eV": {"r²SCAN": 1.96, "PBEsol": 2.07, "RPBE": 1.68}}, "doubts": ["Some of these results are doubtful; see the notes after them."], "notes_on_the_results": {"doubts": ["In a run of the vibrations the program warned that an open shell of electrons makes a harmonic frequency unsure, so the entropies and prefactors are less sure."]}, "run_times": ["r²SCAN relaxation of the crystal, and its stresses in each functional, in our DFT code (3 atoms): 21 s on 16 vCPUs (AMD EPYC).", "r²SCAN relaxation in our DFT code (96 atoms): 10 s on one H200.", "r²SCAN single point, with a search for lower electronic states, in our DFT code, 6 runs (94 to 96 atoms): 20 to 25 s each on one H200.", "PBEsol single point, with a search for lower electronic states, in our DFT code, 6 runs (94 to 96 atoms): 17 to 25 s each on one H200.", "RPBE single point, with a search for lower electronic states, in our DFT code, 6 runs (94 to 96 atoms): 13 to 36 s each on one H200.", "r²SCAN vibrations in our DFT code, 4 runs (94 to 96 atoms): 16 to 1,565 s each on one H200.", "search for forms and paths on a learned potential (94 atoms): 408 s on 16 vCPUs (Intel Xeon).", "r²SCAN single points on proposed structures in our DFT code, 2 runs (94 atoms): 84 to 351 s each on 16 vCPUs (AMD EPYC).", "r²SCAN relaxation in our DFT code, 3 runs (94 atoms): 106 to 172 s each on 16 vCPUs (AMD EPYC).", "r²SCAN climbing-image elastic band in our DFT code, 2 runs (94 atoms): 60 to 93 s each on one H200."]}